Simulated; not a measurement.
{"reaction": "SiBr4 + SiH2 → SiH2BrSiBr3", "what": "Insertion in the gas: SiH2 inserts into the Si–Br bond.", "about": "One reaction of two uncharged molecules in the gas. The first is a precursor for atomic layer or chemical vapour deposition, a fragment of one or the product of its earlier exchanges, and the other a co-reactant, etchant, by-product or radical that it may meet. Such reactions run where doses overlap, and are only analogues of those on a surface. The reaction was listed by rule, so the same pair may react faster in another way, and its molecules may never have been made. Each is taken as a monomer, though some, such as BH3 and many of Al's, dimerise. Formulas show which atoms are joined, and no multiple bonds.", "method": {"program": "PySCF 2.15.1, in Gaussian basis sets with density fitting. Elements beyond Kr have scalar-relativistic core potentials, and lighter ones no relativity.", "search": "The learned potential OrbMol-v2 searched each molecule's shapes, conformers and spins. It sought the path from random guesses with the bonds half made, and by drawing the free molecules together, and followed each saddle down on both sides. Isomers of one complex are taken to interconvert freely.", "structures": "The lowest few forms of each molecule and the lowest path's saddles were relaxed in ωB97X-D3(BJ), in def2-TZVP with def2-SVP on C and H. So were that path's intermediates, and the reactants' complex and the deepest one where the potential binds them by over 34 kJ/mol, in one whole spin. That functional also gave the harmonic vibrations (by finite differences), the dipoles, the Mayer bond orders and the Hirshfeld charges, whose free atoms are spherical, spin-restricted Hartree–Fock ones.", "energies": "Single points on those structures in def2-TZVPD, with no counterpoise correction. ωB97M-V is the main method, and each molecule has the spin that is lowest in it. Open shells are unrestricted, and so is a singlet saddle, pair's complex or molecule with a partly filled d shell, where ωB97X-D3(BJ) finds that lower. Those states were tested for stability only in that functional, from which the others start. The d⁰ molecules of Cr, Ru and Os were tested too, unless a doubt says otherwise, but are taken as open shells only where all four functionals prefer that by 8 kJ/mol or more, since exact exchange favours it. Other singlet molecules are restricted and untested. r²SCAN has no exact exchange, and usually puts barriers too low. Spin–orbit coupling is left out, but for the levels of free O, OH and halogen atoms, which are from separate first-order PBE0 runs in our DFT code.", "CCSD(T)": "On restricted Hartree–Fock orbitals with a frozen core, in def2-TZVPP, plus MP2's change on going to def2-QZVPP. It isn't extrapolated to a complete basis. Transition metals' outer s and p shells, and the d shells of Ga to Br and In to I, are correlated in these valence bases with no counterpoise correction, which overbinds their saddles and complexes (by up to 26 kJ/mol, or 39%, in a few tests in MP2).", "thermal_terms": "Ideal gases at 1 bar, of rigid rotors with unscaled harmonic vibrations, each in one conformer. The entropy of modes under about 100 cm⁻¹ is damped by Grimme's formula. All the methods share these terms.", "rates": "Transition-state theory from the free reactants over each saddle, with Eckart's tunnelling. That is in series with their meeting, as hard spheres 5 Å across, and with the products' parting, by detailed balance with such a meeting (or for a single product, with its falling apart at kT/h). They're forward rates, in the limit of high pressure, with any complex in a steady state. An error of 10 kJ/mol changes one eightfold at 300 °C. The shared entropies' error can be tenfold too, and isn't in the spread."}, "known_errors": ["Against measurements on small molecules, ωB97M-V missed three of our five marks. Its reaction enthalpies are off by 7 kJ/mol on average (8%) in 27 cases with no transition metal, which passed, and by 20 (24%) in 14 with one, which missed. Its 16 rates of abstraction are off threefold on average, which passed. Its 12 other rates are off twentyfold, and their changes between like cases by 106%, which missed. The worst are its only two of transition metals: Ti(NMe2)4 with NH3 is ten million times too slow, for no known reason, and Fe(CO)4 with H2, which changes spin, 20,000 times too fast. Its 20 activation energies are off by 7 kJ/mol (42%), which missed. In that order CCSD(T), which lacks that Ti case, is off by 6%, 16%, elevenfold, eightfold and 21%. Four more cases have no calculated rate. Nearly all the rates are of silanes and germanes, and none is of Mo, W, Ru, Rh or Ir, nor of an exchange between centres, a silylation, an addition to an oxo or a transfer of O.", "In 47 random cases with a rate, most of them small, a separate search from other random starts gave one over ten times higher in 1 (2%), by 300,000 times, and over ten times lower in 2.", "DFT refines only the potential's lowest saddle for a stage, unless that fails. "], "molecules": {"SiBr4": {"spin": "singlet", "reacting_bonds": ["Si–Br 2.18 Å, order 1.26"], "charges_e": ["Si +0.25"], "dipole_D": 0.01, "symmetry_number": 12}, "SiH2": {"spin": "singlet", "dipole_D": 0.27, "symmetry_number": 2}, "SiH2BrSiBr3": {"spin": "singlet", "reacting_bonds": ["Si–Si 2.31 Å, order 0.92", "Si–Br 2.21 Å, order 1.14"], "charges_e": ["Si +0.19", "Si +0.22"], "dipole_D": 1.17, "symmetry_number": 1}}, "the_parted_bond_in_the_product": "Si–Br 3.62 Å, order 0.03", "reaction_enthalpy_at_298_K_kJ_mol": {"ωB97M-V": -229.7, "PW6B95-D3(BJ)": -246.0, "PBE0-D3(BJ)": -260.2, "r²SCAN-D4": -261.8, "CCSD(T)": -235.6, "range": "32.1 kJ/mol, 13% of their mean size", "signs": "agree"}, "of_which_zero_point_kJ_mol": 16.4, "reaction_entropy_at_298_K_J_mol_K": -138.0, "ωB97M-V_reaction_free_energy_at_1_bar_kJ_mol": {"100 °C": -177.5, "200 °C": -162.6, "300 °C": -147.7, "400 °C": -132.8}, "paths": [{"whole_spin": "singlet", "tries": 192, "path": "The lowest found. A lower one may exist.", "stages": [{"saddle_between": "the reactants' complex and the product, by descents in DFT", "imaginary_mode_cm-1": "108i", "enthalpy_over_the_free_reactants_at_298_K_kJ_mol": {"ωB97M-V": -14.0, "PW6B95-D3(BJ)": -30.9, "PBE0-D3(BJ)": -37.4, "r²SCAN-D4": -33.0, "CCSD(T)": -8.8, "range": "28.6 kJ/mol, 115% of their mean size", "signs": "agree"}, "of_which_zero_point_kJ_mol": 9.3, "entropy_at_298_K_J_mol_K": -147.7, "parting": ["Si–Br 2.26 Å, order 0.99"], "forming": ["Si–Si 2.89 Å, order 0.33", "Si–Br 2.57 Å, order 0.51"], "charge_on_the_first_reactants_atoms_e": 0.12, "structure_Å": "Br 0.00 0.00 0.00; Si -1.68 -1.27 0.69; Br -3.44 -0.14 0.09; Br -1.28 -3.12 -0.55; Br -1.28 -1.51 2.82; Si -3.38 -3.60 0.86; H -2.82 -4.92 1.33; H -4.14 -4.07 -0.35"}], "lowest_complexes_found": [{"what": "the reactants' complex", "enthalpy_over_the_free_reactants_at_298_K_kJ_mol": {"ωB97M-V": -28.5, "PW6B95-D3(BJ)": -38.2, "PBE0-D3(BJ)": -42.8, "r²SCAN-D4": -39.5, "range": "14.3 kJ/mol, 38% of their mean size", "signs": "agree"}, "entropy_at_298_K_J_mol_K": -123.4, "parting": ["Si–Br 2.22 Å, order 1.07"], "forming": ["Si–Si 3.54 Å, order 0.05", "Si–Br 2.63 Å, order 0.43"], "charge_on_the_first_reactants_atoms_e": 0.23}]}], "rates": {"°C": [100, 200, 300, 400], "log10_rate_constant_cm3_per_molecule_and_s": {"ωB97M-V": [-12.2, -12.5, -12.6, -12.7], "PW6B95-D3(BJ)": [-10.0, -10.6, -11.1, -11.4], "PBE0-D3(BJ)": [-9.5, -10.0, -10.5, -10.9], "r²SCAN-D4": [-9.8, -10.4, -10.9, -11.2], "CCSD(T)": [-12.9, -13.0, -13.1, -13.1], "range": [3.4, 3.0, 2.6, 2.2]}, "ωB97M-V_log10_chance_per_collision": [-2.8, -3.1, -3.3, -3.4], "ωB97M-V_limited_at_300_°C_by": "a saddle", "ωB97M-V_tunnelling_factor_at_the_highest_saddle": [1.0, 1.0, 1.0, 1.0]}, "doubts": ["A single product has to lose its energy in collisions, so at a reactor's low pressure the rate can be far lower, or the product may fall apart in another way.", "Some of these results are doubtful; see the notes after them."], "notes_on_the_results": {"doubts": ["Its highest saddle lies below the free reactants in electronic energy, where transition-state theory overstates the rate. No barrier was sought on the way into the complex before it."]}, "run_times": ["search over shapes, conformers and spins, with the learned potential OrbMol-v2, 3 runs (3 to 8 atoms): 13 to 17 s each on 4 vCPUs (AMD EPYC, Intel Xeon).", "ωB97X-D3(BJ) relaxations and vibrations, and single points in four functionals, in PySCF, 2 runs (5 to 8 atoms): 312 to 577 s each on 8 vCPUs (AMD EPYC, Intel Xeon).", "ωB97X-D3(BJ) relaxations and vibrations, and single points in four functionals, in PySCF (3 atoms): 13 s on 4 vCPUs (AMD EPYC).", "search for a reaction's path, with the learned potential OrbMol-v2, 2 runs (8 atoms): 123 to 172 s each on 16 vCPUs (AMD EPYC, Intel Xeon).", "ωB97X-D3(BJ) saddle search and vibrations, and single points in four functionals, in PySCF (8 atoms): 1,732 s on 8 vCPUs (AMD EPYC).", "ωB97X-D3(BJ) relaxation of a complex, its vibrations, and single points in four functionals, in PySCF (8 atoms): 593 s on 8 vCPUs (AMD EPYC).", "CCSD(T) in a triple-zeta basis, and MP2 in that and a quadruple-zeta one, in PySCF, 3 runs (5 to 8 atoms): 351 to 1,618 s each on 16 vCPUs (AMD EPYC).", "CCSD(T) in a triple-zeta basis, and MP2 in that and a quadruple-zeta one, in PySCF (3 atoms): 7 s on 4 vCPUs (AMD EPYC)."]}